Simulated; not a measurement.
{"property": "how strain changes a point defect's energies", "host": "SiGe ordered as zinc blende", "formula": "SiGe", "defect": "S on a site of Si", "symbol": "S_Si", "method": "Plane-wave PAW DFT, in a supercell of 256 sites with one k-point away from Γ, Gaussian smearing of 0.01 eV and no symmetry, at 0 K and without vibrations, dispersion or spin–orbit coupling. Each charge starts from its own lowest site, structure and spin, which a search of many sites, rebonded shapes and random moves had found in r²SCAN and HSE06, without strain. HSE06 relaxed the atoms to 0.005 eV/Å without strain, and to 0.01 at each strain of the series. DD-r²SCAN and r²SCAN each moved the atoms again, without strain. Each method has its own lattice and elastic constants, and its cutoff's middle is 390 eV in HSE06, 450 eV in DD-r²SCAN and 450 eV in r²SCAN. DD-r²SCAN is a dielectric-dependent global hybrid on r²SCAN, whose 7.7% of exact exchange is the inverse of r²SCAN's optical permittivity. G₀W₀ gives only the slope of the host's gap, on r²SCAN's orbitals and lattice and among 6×6×6 k-points. Each relaxed cell was searched for lower electronic states, with an open shell's net spin held. A strained one starts from the unstrained structure and magnetic order, so another form may come lower under strain. Dipoles come from the stress less the perfect supercell's, averaged over the defect's own symmetry. Charged formation energies have Kumagai and Oba's correction, with r²SCAN's static permittivity and its slope in the strain. Their dipoles take the band edge's own slope, in place of the program's estimated offset.", "known_error": "Against measurements, and as a share of their mean size, HSE06 missed the volumes of 12 dopants in Si, Ge, GaAs and diamond by 20% on average, the pressure shifts of 16 levels in Si, Ge, GaAs and InP by 19%, and the traceless dipoles of 6 defects in Si and diamond by 26%, with every clear sign right. Most of those levels' shifts are largely the band's own. No other host was checked, and so no oxide or nitride.", "definitions": "Strain and stress are positive in tension. The conventional cell's a lies along x and its b in the plane of x and y, and tensors are listed as xx, yy, zz, yz, xz and xy. The elastic dipole is minus the formation energy's slope in the strain, with the atoms' chemical potentials fixed. The relaxation volume is that energy's slope in the pressure, where 1 Å³ is 6.24 meV/GPa. It's the crystal's change of volume at a fixed number of sites. An atom's listed neighbours are only its nearest, and may leave out bonds that are over about a tenth longer. A charged defect's values depend on where its electrons go, and have the Fermi level tied to the valence band's top unless they name the conduction band. Where a strain splits either edge, dipoles and slopes take its mean, while the series takes the highest valence state and the lowest conduction one. Under biaxial strain the crystal is a film on the named plane with a free face, and under uniaxial stress a bar along the named direction with free sides, both by linear elasticity.", "notes": [], "host_crystal": {"space_group": "F-43m", "a_b_c_Å": {"HSE06": [5.551, 5.551, 5.551], "DD-r²SCAN": [5.539, 5.539, 5.539], "r²SCAN": [5.547, 5.547, 5.547]}, "volume_per_atom_Å3": {"HSE06": 21.38, "DD-r²SCAN": 21.24, "r²SCAN": 21.33}, "bulk_modulus_GPa": {"HSE06": 85, "DD-r²SCAN": 87, "r²SCAN": 84}, "elastic_constants_in_HSE06_GPa": {"C11": 150, "C12": 53, "C44": 76}, "band_gap_eV": {"HSE06": 1.1, "DD-r²SCAN": 1.08, "r²SCAN": 0.77}, "gap_under_pressure_meV_per_GPa": {"HSE06": -17.6, "DD-r²SCAN": -16.5, "r²SCAN": -17.5, "G₀W₀": -11.4}, "dipole_to_add_per_unit_charge_for_the_conduction_band_in_HSE06_eV": [-1.5, -1.5, -1.5, 0.0, 0.0, 0.0]}, "states": [{"charge": 2, "net_spin_μB": 0, "structure_in_HSE06": {"point_group_within_0.04_Å": "-43m", "in_words": "One S has 4 Ge at 2.51 Å, and lies on a site of Si, which in the perfect crystal has 4 neighbours at a mean 2.40 Å.", "nearest_atoms_Å": ["S 0.00 0.00 0.00", "Ge 1.45 -1.45 -1.45", "Ge -1.45 1.45 -1.45", "Ge -1.45 -1.45 1.45", "Ge 1.45 1.45 1.45"]}, "Bader_charges_and_volumes_in_HSE06": "S -0.84 e and 25.9 Å³; the perfect host's Ge -0.29 e and 23.2 Å³; the perfect host's Si +0.29 e and 19.6 Å³", "elastic_dipole_eV": {"HSE06": [2.3, 2.3, 2.3, 0.0, 0.0, 0.0], "DD-r²SCAN": [2.4, 2.4, 2.4, 0.0, 0.0, 0.0], "r²SCAN": [2.6, 2.6, 2.6, 0.0, 0.0, 0.0]}, "relaxation_volume_Å3": {"HSE06": 4.4, "DD-r²SCAN": 4.5, "r²SCAN": 4.9}, "relaxation_volume_with_the_Fermi_level_at_the_conduction_band_Å3": {"HSE06": -1.3, "DD-r²SCAN": -0.8, "r²SCAN": -0.7}, "slopes_of_the_formation_energy": {"meV_per_%_of_biaxial_strain": {"(0 0 1)": {"HSE06": -30, "DD-r²SCAN": -32, "r²SCAN": -34}}, "meV_per_%_of_strain_under_uniaxial_stress": {"[1 1 0]": {"HSE06": -14, "DD-r²SCAN": -15, "r²SCAN": -16}}}}, {"charge": 1, "net_spin_μB": 1, "structure_in_HSE06": {"point_group_within_0.04_Å": "-43m", "in_words": "One S has 4 Ge at 2.52 Å, and lies on a site of Si, which in the perfect crystal has 4 neighbours at a mean 2.40 Å. The largest moments, in μB, are 0.11 on Ge, 0.11 on Ge, 0.11 on Ge and 0.10 on Ge.", "nearest_atoms_Å": ["S 0.00 0.00 0.00", "Ge 1.46 -1.46 -1.46", "Ge -1.46 1.46 -1.46", "Ge -1.46 -1.46 1.46", "Ge 1.46 1.46 1.46"]}, "Bader_charges_and_volumes_in_HSE06": "S -0.77 e and 25.7 Å³", "elastic_dipole_eV": {"HSE06": [2.2, 2.2, 2.2, 0.0, 0.0, 0.0], "DD-r²SCAN": [2.4, 2.4, 2.4, 0.0, 0.0, 0.0], "r²SCAN": [2.5, 2.5, 2.5, 0.0, 0.0, 0.0]}, "relaxation_volume_Å3": {"HSE06": 4.2, "DD-r²SCAN": 4.5, "r²SCAN": 4.8}, "relaxation_volume_with_the_Fermi_level_at_the_conduction_band_Å3": {"HSE06": 1.4, "DD-r²SCAN": 1.8, "r²SCAN": 2.0}, "slopes_of_the_formation_energy": {"meV_per_%_of_biaxial_strain": {"(0 0 1)": {"HSE06": -29, "DD-r²SCAN": -31, "r²SCAN": -33}}, "meV_per_%_of_strain_under_uniaxial_stress": {"[1 1 0]": {"HSE06": -14, "DD-r²SCAN": -15, "r²SCAN": -16}}}}, {"charge": 0, "net_spin_μB": 0, "structure_in_HSE06": {"point_group_within_0.04_Å": "-43m", "in_words": "One S has 4 Ge at 2.53 Å, and lies on a site of Si, which in the perfect crystal has 4 neighbours at a mean 2.40 Å.", "nearest_atoms_Å": ["S 0.00 0.00 0.00", "Ge 1.46 -1.46 -1.46", "Ge -1.46 1.46 -1.46", "Ge -1.46 -1.46 1.46", "Ge 1.46 1.46 1.46"]}, "Bader_charges_and_volumes_in_HSE06": "S -0.71 e and 25.3 Å³", "elastic_dipole_eV": {"HSE06": [2.2, 2.2, 2.2, 0.0, 0.0, 0.0], "DD-r²SCAN": [2.4, 2.4, 2.4, 0.0, 0.0, 0.0], "r²SCAN": [2.5, 2.5, 2.5, 0.0, 0.0, 0.0]}, "relaxation_volume_Å3": {"HSE06": 4.2, "DD-r²SCAN": 4.4, "r²SCAN": 4.7}, "slopes_of_the_formation_energy": {"meV_per_%_of_biaxial_strain": {"(0 0 1)": {"HSE06": -29, "DD-r²SCAN": -31, "r²SCAN": -32}}, "meV_per_%_of_strain_under_uniaxial_stress": {"[1 1 0]": {"HSE06": -14, "DD-r²SCAN": -15, "r²SCAN": -15}}}}], "levels": [{"transition": "(+2/+1)", "above_the_valence_band_eV": {"HSE06": 0.39, "DD-r²SCAN": 0.3, "r²SCAN": 0.11}, "growth_of_its_distance_from_the_valence_band_meV_per_GPa": {"HSE06": -1, "DD-r²SCAN": 0, "r²SCAN": -1}, "growth_of_its_distance_from_the_conduction_band_meV_per_GPa": {"HSE06": -16, "DD-r²SCAN": -16, "r²SCAN": -16}}, {"transition": "(+1/0)", "above_the_valence_band_eV": {"HSE06": 0.75, "DD-r²SCAN": 0.68, "r²SCAN": 0.47}, "growth_of_its_distance_from_the_valence_band_meV_per_GPa": {"HSE06": 0, "DD-r²SCAN": 0, "r²SCAN": -1}, "growth_of_its_distance_from_the_conduction_band_meV_per_GPa": {"HSE06": -17, "DD-r²SCAN": -16, "r²SCAN": -17}}], "agreement_of_the_methods": "Each of the defect's volumes and slopes has 3 methods. Of the 13 that aren't close to zero, they agree on every sign, and their range is a median 11% of the largest size.", "series_in_HSE06": {"hydrostatic_pressure": {"volume_change_%": [-1.5, 0.0, 1.5], "pressure_GPa": [1.32, 0.0, -1.23], "band_gap_eV": [1.074, 1.096, 1.118], "charge_+2": {"change_in_formation_energy_meV": [34, 0, -35], "the_same_at_the_conduction_band_meV": [-11, 0, 8], "mean_distance_from_S_to_its_4_nearest_Ge_Å": [2.494, 2.511, 2.527]}, "charge_+1": {"change_in_formation_energy_meV": [32, 0, -34], "the_same_at_the_conduction_band_meV": [10, 0, -12], "mean_distance_from_S_to_its_4_nearest_Ge_Å": [2.508, 2.523, 2.538]}, "charge_0": {"change_in_formation_energy_meV": [31, 0, -35], "mean_distance_from_S_to_its_4_nearest_Ge_Å": [2.518, 2.532, 2.546]}, "(+2/+1)_above_the_valence_band_eV": [0.386, 0.388, 0.389], "(+1/0)_above_the_valence_band_eV": [0.75, 0.751, 0.75]}, "biaxial_strain_on_(0 0 1)": {"strain_%": [-2.0, -1.0, 0.0, 1.0, 2.0], "stress_GPa": [-3.53, -1.71, 0.0, 1.6, 3.09], "volume_change_per_unit_strain": 1.29, "band_gap_eV": [0.855, 0.977, 1.096, 0.923, 0.755], "rise_of_the_valence_top_beyond_its_mean_slope_meV": [99, 47, 0, 88, 174], "what_spin–orbit_coupling_would_add_to_that_rise_meV": [1, 0, 0, -29, -40], "charge_+2": {"change_in_formation_energy_meV": [241, 121, 0, 142, 272], "the_same_at_the_conduction_band_meV": [-242, -118, 0, -204, -411], "mean_distance_from_S_to_its_4_nearest_Ge_Å": [2.482, 2.496, 2.511, 2.525, 2.54]}, "charge_+1": {"change_in_formation_energy_meV": [126, 69, 0, 52, 90], "the_same_at_the_conduction_band_meV": [-115, -51, 0, -121, -252], "mean_distance_from_S_to_its_4_nearest_Ge_Å": [2.497, 2.51, 2.523, 2.537, 2.55]}, "charge_0": {"change_in_formation_energy_meV": [6, 16, 0, -40, -103], "mean_distance_from_S_to_its_4_nearest_Ge_Å": [2.505, 2.519, 2.532, 2.544, 2.556]}, "(+2/+1)_above_the_valence_band_eV": [0.273, 0.336, 0.388, 0.298, 0.206], "(+1/0)_above_the_valence_band_eV": [0.63, 0.698, 0.751, 0.658, 0.558]}, "uniaxial_stress_along_[1 1 0]": {"strain_%": [-1.0, 0.0, 1.0], "stress_GPa": [-1.62, 0.0, 1.55], "volume_change_per_unit_strain": 0.62, "band_gap_eV": [0.991, 1.096, 1.006], "rise_of_the_valence_top_beyond_its_mean_slope_meV": [71, 0, 42], "what_spin–orbit_coupling_would_add_to_that_rise_meV": [-24, 0, -8], "charge_+2": {"change_in_formation_energy_meV": [154, 0, 66], "the_same_at_the_conduction_band_meV": [-56, 0, -114], "mean_distance_from_S_to_its_4_nearest_Ge_Å": [2.504, 2.511, 2.517]}, "charge_+1": {"change_in_formation_energy_meV": [77, 0, 19], "the_same_at_the_conduction_band_meV": [-28, 0, -72], "mean_distance_from_S_to_its_4_nearest_Ge_Å": [2.517, 2.523, 2.529]}, "charge_0": {"change_in_formation_energy_meV": [2, 0, -27], "mean_distance_from_S_to_its_4_nearest_Ge_Å": [2.525, 2.532, 2.537]}, "(+2/+1)_above_the_valence_band_eV": [0.311, 0.388, 0.34], "(+1/0)_above_the_valence_band_eV": [0.676, 0.751, 0.705]}}, "run_times": ["HSE06 relaxation and search for lower states of the perfect supercell, in the DFT code (256 atoms): 55 s on one H200.", "HSE06 relaxation and search for lower states, in the DFT code, 3 runs (256 atoms): 1,775 to 3,576 s each on 32 vCPUs (AMD EPYC 9755, Intel Xeon).", "HSE06 relaxations and searches for lower states under strain of the perfect supercell, in the DFT code, 3 runs (256 atoms): 92 to 180 s each on one H200.", "HSE06 relaxations and searches for lower states under strain, in the DFT code, 3 runs (256 atoms): 11,207 to 14,959 s each on 32 vCPUs (AMD EPYC, Intel Xeon).", "DD-r²SCAN relaxation and search for lower states of the perfect supercell, in the DFT code (256 atoms): 74 s on one H200.", "DD-r²SCAN relaxation and search for lower states, in the DFT code, 3 runs (256 atoms): 77 to 111 s each on one H100.", "r²SCAN relaxation and search for lower states of the perfect supercell, in the DFT code (256 atoms): 131 s on 32 vCPUs (AMD EPYC).", "r²SCAN relaxation and search for lower states, in the DFT code, 3 runs (256 atoms): 192 to 437 s each on 32 vCPUs (AMD EPYC)."]}